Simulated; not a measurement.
{"material": "Pmc2₁ AlGaN₂(100) [wurtzite (11-20)] on Pmc2₁ InGaN₂(010) [wurtzite (10-10)]", "family": "junctions of semiconductors and insulators", "design": {"substrate": "InGaN2", "film": "AlGaN2", "fit": 1}, "method": "One abrupt interface between two stoichiometric slabs in vacuum, at 0 K, with the film strained to the substrate. Indices are on the axes of each space group's standard setting. Each crystal was relaxed beforehand in r²SCAN+rVV10 in VASP. The learned potential PET-MAD ranked its faces and endings, and with D3 chose the arrangement, and but for magnetic metals and some other magnets set the film's thinning and inner displacements and each slab's far face, which DFT holds as they are. r²SCAN+rVV10 in our DFT code (PAW, 480 eV, dipole correction) relaxed up to 6 Å on each side of the interface, and the same atoms of each slab alone, for up to three pairs of endings. The values are those of the pair with the highest work of separation less the cost of its two cuts, which is the potential's less what the bare slabs gain in DFT. Band edges are those of the unstrained bulk crystals in HSE06, plus any spin–orbit shift from r²SCAN in VASP, lined up by the atoms' potentials in each slab's middle, and followed to the interface along any field there.", "check_against_measurements": {"summary": "The valence offsets were compared with published measurements on 103 pairs, whatever face was measured, and the conduction offsets on 40, many of them derived from measured gaps. They were 0.91 and 0.93 eV off (root mean square). Half of the valence offsets were within 0.38 eV, but 19 missed by over 1 eV, and the worst by 3.9 eV. Sorted afterwards, those with a face that is said to be made neutral by a partly filled plane, or with a warning of a field, did no better than predicting no change, and those with a gap of over 6 eV were about 1.2 eV off. The work and the dipole are unchecked. About a fifth of the library was added after this comparison: most of its magnets, ordered alloys and semimetals, every crystal of over 24 atoms, and those with Pr, Nd or a noble gas.", "properties": {"valence offset": {"bar": "missed, with a mean error in a change of 0.92 eV, against a bar of 0.35 and 1.76 for predicting no change", "least_change_taken_as_resolved": "0.95 eV"}, "conduction offset": {"bar": "missed, with a mean error in a change of 0.70 eV, against a bar of 0.35 and 1.42 for predicting no change", "least_change_taken_as_resolved": "0.95 eV"}}}, "warnings": ["Under this face, InGaN₂'s ordered cell has planes with unlike shares of In and Ga, where a random alloy's are alike. So its bare levels and the values belong to this ordering and ending, and needn't be the alloy's.", "Under this face, AlGaN₂'s ordered cell has planes with unlike shares of Ga and Al, where a random alloy's are alike. So its bare levels and the values belong to this ordering and ending, and needn't be the alloy's.", "InGaN₂ is a small ordered cell, which stands for a crystal whose mixed atoms are usually disordered. Its gap and band edges may differ from a random one's by a few tenths of an eV.", "AlGaN₂ is a small ordered cell, which stands for a crystal whose mixed atoms are usually disordered. Its gap and band edges may differ from a random one's by a few tenths of an eV.", "Nothing tests how far the two crystals would react in time, or whether this interface could be grown. Other faces, endings or oxygen contents can give very different values."], "substrate": {"formula": "InGaN2", "space_group": "Pmc2_1", "lattice_lengths_A": [3.341, 5.848, 5.45], "face": "(010)", "cells_in_the_ending": 1, "outer_planes_before_relaxing": "GaN, InN at 1.0 Å", "on_the_relaxed_bare_face": "each element's outermost atom lies at a depth of 0.0 Å for N, 0.4 Å for Ga and 0.9 Å for In", "hse06_gap_eV": 1.59, "r2scan_rvv10_gap_without_spin_orbit_coupling_eV": 0.82, "spin_orbit_coupling_included": true, "bare_ionisation_energy_eV": 6.57, "bare_electron_affinity_eV": 4.98}, "film": {"formula": "AlGaN2", "space_group": "Pmc2_1", "lattice_lengths_A": [3.141, 5.435, 5.088], "face": "(100)", "cells_in_the_ending": 1, "outer_planes_before_relaxing": "Al₂N₂, Ga₂N₂ at 1.6 Å", "on_the_relaxed_bare_face": "each element's outermost atom lies at a depth of 0.0 Å for N, 0.2 Å for Al and 1.5 Å for Ga", "note": "The lattice lengths are the unstrained crystal's, and the bare levels the strained film's.", "hse06_gap_eV": 4.39, "r2scan_rvv10_gap_without_spin_orbit_coupling_eV": 3.55, "spin_orbit_coupling_included": true, "bare_ionisation_energy_eV": 6.66, "bare_electron_affinity_eV": 2.27}, "fit": "2 cells of AlGaN₂(100) on 3 of InGaN₂(010), with [010] along [001], in 54.6 Å² and 192 atoms; the film is strained by +0.3% and −1.5% in the plane and +0.4% along its normal", "values": {"valence_offset_eV": -0.36, "conduction_offset_eV": 2.44, "work_of_separation_J_per_m2": 2.05, "shortest_distance_across_A": 1.55, "interface_dipole_eV": -0.27, "alignment": "straddling (type I), with the lower conduction edge in InGaN₂ and the higher valence edge in InGaN₂"}, "standard_errors": {}, "definitions": {"valence_offset_eV": "The film's valence edge less the substrate's.", "conduction_offset_eV": "The film's conduction edge less the substrate's.", "work_of_separation_J_per_m2": "The energy to part the interface into two relaxed slabs, with the film still strained.", "shortest_distance_across_A": "The shortest distance between an atom of the substrate and one of the film.", "interface_dipole_eV": "How far joining raises the film's levels against the substrate's, from where a common vacuum level puts them."}, "search": ["the learned potential PET-MAD, with D3's dispersion, relaxed 32 placings of 4 pairs of endings, and has a work of separation of 2.09 J/m² for this one", "InGaN₂ ends, before relaxing and in one cell of its face, in GaN, InN at 1.0 Å", "AlGaN₂ ends, before relaxing and in one cell of its face, in Al₂N₂, Ga₂N₂ at 1.6 Å", "InGaN₂'s indices are on its ordered cell's axes, and its (010) is the (10-10) face of its parent wurtzite", "AlGaN₂'s indices are on its ordered cell's axes, and its (100) is the (11-20) face of its parent wurtzite"], "other_endings": ["in the same DFT with AlGaN₂ ending in Ga₂N₂, Al₂N₂ at 1.6 Å, which ranks 0.09 J/m² behind: valence offset −0.74 eV, conduction offset +2.05 eV, dipole −0.37 eV and work of separation 1.95 J/m², with a bare ionisation energy of 6.95 eV for AlGaN₂ and N–N nearest across (its joined cell's furthest atom, of In, moved 0.41 Å)", "in the same DFT with InGaN₂ ending in InN, GaN at 1.0 Å, GaN at 2.8 Å, which ranks 0.21 J/m² behind: valence offset −0.79 eV, conduction offset +2.00 eV, dipole +0.04 eV and work of separation 1.79 J/m², with a bare ionisation energy of 5.83 eV for InGaN₂ and Al–N nearest across (its joined cell's furthest atom, of N, moved 0.49 Å)"], "bonding": "shortest distance across 1.55 Å (N–N, the film's atom first); contacts within 1.17 times their covalent radii and 0.7 Å of both atoms' shortest: N–N 1.8 per nm² at 1.55 Å, Al–N 5.5 per nm² at 1.88–2.17 Å, N–Ga 3.7 per nm² at 1.96–2.02 Å, Al–Ga 3.7 per nm² at 2.33–2.65 Å, N–In 1.8 per nm² at 2.42 Å", "structure": {"cell_A": [[0.0, 5.45, 0.0], [-10.023, 0.0, 0.0], [0.0, 0.0, 53.76]], "symbols": "N Ga N In In N Ga N N Ga N In In N Ga N N Ga N In In N Ga N N Ga N In In N Ga N N Ga N In In N Ga N N Ga N In In N Ga N N Ga N In In N Ga N N Ga N In In N Ga N N Ga N In In N Ga N N Ga N In In N Ga N N Ga N In In N Ga N N Ga N In In N Ga N Ga Ga N N Al Al N N Ga Ga N N Al Al N N Ga Ga N N Al Al N N Ga Ga N N Al Al N N Ga Ga N N Al Al N N Ga Ga N N Al Al N N Ga Ga N N Al Al N N Ga Ga N N Al Al N N Ga Ga N N Al Al N N Ga Ga N N Al Al N N Ga Ga N N Al Al N N Ga Ga N N Al Al N N", "substrate_atoms": 96, "positions_from_the_learned_potential_A": [[-5.01, 3.51, 6.58], [-5.01, 5.28, 6.95], [-6.69, 0.59, 7.53], [-6.68, 2.74, 7.53], [-6.69, 5.42, 9.68], [-6.68, 3.26, 9.69], [-5.01, 2.73, 10.59], [-5.01, 0.78, 10.7], [-5.01, 3.5, 12.38], [-5.01, 5.44, 12.48], [-6.68, 0.55, 13.39], [-6.68, 2.72, 13.46], [-6.68, 5.45, 15.48], [-6.68, 3.28, 15.55], [-5.01, 2.72, 16.46], [-5.01, 0.77, 16.55], [-5.01, 3.5, 18.23], [-5.01, 5.44, 18.33], [-6.68, 0.55, 19.24], [-6.68, 2.72, 19.31], [-6.68, 5.45, 21.33], [-6.68, 3.28, 21.4], [-5.01, 2.72, 22.3], [-5.01, 0.77, 22.4], [-4.94, 3.51, 24.11], [-4.96, 0.01, 24.22], [-6.69, 0.54, 25.03], [-6.66, 2.69, 25.03], [-6.71, 5.4, 27.07], [-6.75, 3.25, 27.06], [-5.29, 2.78, 28.24], [-5.27, 0.89, 28.23], [-1.67, 3.51, 6.58], [-1.67, 5.28, 6.95], [-3.34, 0.59, 7.53], [-3.34, 2.74, 7.53], [-3.34, 5.42, 9.68], [-3.34, 3.26, 9.69], [-1.67, 2.73, 10.59], [-1.67, 0.78, 10.7], [-1.67, 3.5, 12.38], [-1.67, 5.44, 12.48], [-3.34, 0.55, 13.39], [-3.34, 2.72, 13.46], [-3.34, 5.45, 15.48], [-3.34, 3.28, 15.55], [-1.67, 2.72, 16.46], [-1.67, 0.77, 16.55], [-1.67, 3.5, 18.23], [-1.67, 5.44, 18.33], [-3.34, 0.55, 19.24], [-3.34, 2.72, 19.31], [-3.34, 5.45, 21.33], [-3.34, 3.28, 21.4], [-1.67, 2.72, 22.3], [-1.67, 0.77, 22.4], [-1.75, 3.51, 24.11], [-1.73, 0.01, 24.2], [-3.33, 0.55, 25.31], [-3.35, 2.73, 25.31], [-3.32, 0.15, 27.66], [-3.35, 3.34, 27.91], [-1.38, 2.69, 28.18], [-1.36, 0.8, 28.27], [-8.35, 3.51, 6.58], [-8.36, 5.28, 6.95], [-0.0, 0.59, 7.53], [-10.02, 2.74, 7.53], [-0.0, 5.42, 9.68], [-0.0, 3.26, 9.69], [-8.35, 2.73, 10.59], [-8.36, 0.78, 10.7], [-8.35, 3.5, 12.38], [-8.35, 5.44, 12.48], [0.0, 0.55, 13.39], [0.0, 2.72, 13.46], [0.0, 5.45, 15.48], [0.0, 3.28, 15.55], [-8.35, 2.72, 16.46], [-8.35, 0.77, 16.55], [-8.35, 3.5, 18.23], [-8.35, 5.44, 18.33], [0.0, 0.55, 19.24], [0.0, 2.72, 19.31], [0.0, 5.45, 21.33], [0.0, 3.28, 21.4], [-8.35, 2.72, 22.3], [-8.35, 0.77, 22.4], [-8.35, 3.5, 24.04], [-8.34, 5.42, 24.12], [-10.01, 0.54, 24.98], [-0.01, 2.69, 25.0], [-9.98, 5.39, 26.97], [-9.97, 3.24, 27.05], [-8.39, 2.61, 27.99], [-8.38, 0.65, 28.29], [-2.84, 1.18, 46.99], [-0.33, 2.66, 46.99], [-1.03, 0.96, 47.17], [-8.55, 2.88, 47.18], [-0.45, 0.08, 45.65], [-2.95, 3.76, 45.66], [-8.6, 0.07, 45.63], [-1.08, 3.77, 45.63], [-2.95, 1.01, 44.02], [-0.45, 2.83, 44.02], [-1.0, 0.97, 44.05], [-8.52, 2.88, 44.05], [-0.45, 0.1, 42.47], [-2.95, 3.74, 42.47], [-8.59, 0.07, 42.47], [-1.07, 3.78, 42.47], [-2.96, 1.0, 40.9], [-0.45, 2.84, 40.9], [-1.01, 0.97, 40.9], [-8.53, 2.87, 40.9], [-0.44, 0.1, 39.32], [-2.95, 3.74, 39.32], [-8.58, 0.06, 39.32], [-1.07, 3.78, 39.32], [-2.96, 1.0, 37.74], [-0.45, 2.84, 37.74], [-1.01, 0.97, 37.74], [-8.53, 2.87, 37.74], [-0.44, 0.1, 36.16], [-2.95, 3.74, 36.16], [-8.58, 0.06, 36.16], [-1.07, 3.78, 36.16], [-2.94, 1.0, 34.61], [-0.45, 2.84, 34.59], [-0.99, 0.97, 34.58], [-8.53, 2.87, 34.59], [-0.42, 0.09, 33.02], [-2.95, 3.73, 33.04], [-8.57, 0.09, 32.96], [-1.06, 3.77, 33.0], [-2.92, 0.98, 31.52], [-0.44, 2.81, 31.42], [-0.97, 0.96, 31.46], [-8.52, 2.92, 31.46], [-0.67, 0.05, 29.85], [-2.99, 3.73, 29.99], [-8.71, 0.12, 29.67], [-1.13, 3.67, 29.85], [-7.85, 1.18, 46.99], [-5.34, 2.66, 46.99], [-6.04, 0.96, 47.17], [-3.54, 2.88, 47.18], [-5.46, 0.08, 45.65], [-7.97, 3.76, 45.66], [-3.59, 0.07, 45.63], [-6.09, 3.77, 45.63], [-7.96, 1.01, 44.02], [-5.46, 2.83, 44.02], [-6.02, 0.97, 44.05], [-3.51, 2.88, 44.05], [-5.46, 0.1, 42.47], [-7.96, 3.74, 42.47], [-3.58, 0.07, 42.47], [-6.09, 3.78, 42.47], [-7.97, 1.0, 40.9], [-5.46, 2.84, 40.9], [-6.02, 0.97, 40.9], [-3.51, 2.87, 40.9], [-5.45, 0.1, 39.32], [-7.96, 3.74, 39.32], [-3.57, 0.06, 39.32], [-6.08, 3.78, 39.32], [-7.97, 1.0, 37.74], [-5.46, 2.84, 37.74], [-6.02, 0.97, 37.74], [-3.51, 2.87, 37.74], [-5.45, 0.1, 36.16], [-7.96, 3.74, 36.16], [-3.57, 0.06, 36.16], [-6.08, 3.78, 36.16], [-7.96, 1.01, 34.58], [-5.45, 2.83, 34.6], [-6.02, 0.98, 34.59], [-3.51, 2.85, 34.6], [-5.46, 0.1, 33.02], [-7.95, 3.76, 33.04], [-3.58, 0.05, 33.07], [-6.08, 3.78, 33.02], [-7.97, 1.06, 31.37], [-5.45, 2.82, 31.47], [-6.04, 0.97, 31.41], [-3.52, 2.8, 31.49], [-5.29, 0.1, 29.93], [-7.87, 3.85, 29.98], [-3.49, 5.43, 30.06], [-5.99, 3.78, 29.85]], "relaxed_positions_A": [[-5.01, 3.51, 6.58], [-5.01, 5.28, 6.95], [-6.69, 0.59, 7.53], [-6.68, 2.74, 7.53], [-6.69, 5.42, 9.68], [-6.68, 3.26, 9.69], [-5.01, 2.73, 10.59], [-5.01, 0.78, 10.7], [-5.01, 3.5, 12.38], [-5.01, 5.44, 12.48], [-6.68, 0.55, 13.39], [-6.68, 2.72, 13.46], [-6.68, 5.45, 15.48], [-6.68, 3.28, 15.55], [-5.01, 2.72, 16.46], [-5.01, 0.77, 16.55], [-5.01, 3.5, 18.23], [-5.01, 5.44, 18.33], [-6.68, 0.55, 19.24], [-6.68, 2.72, 19.31], [-6.68, 5.45, 21.33], [-6.68, 3.28, 21.4], [-5.01, 2.72, 22.3], [-5.01, 0.77, 22.4], [-4.94, 3.51, 24.1], [-4.97, 0.0, 24.23], [-6.7, 0.53, 25.04], [-6.66, 2.68, 25.04], [-6.73, 5.39, 27.1], [-6.72, 3.26, 27.04], [-5.31, 2.79, 28.25], [-5.26, 0.89, 28.24], [-1.67, 3.51, 6.58], [-1.67, 5.28, 6.95], [-3.34, 0.59, 7.53], [-3.34, 2.74, 7.53], [-3.34, 5.42, 9.68], [-3.34, 3.26, 9.69], [-1.67, 2.73, 10.59], [-1.67, 0.78, 10.7], [-1.67, 3.5, 12.38], [-1.67, 5.44, 12.48], [-3.34, 0.55, 13.39], [-3.34, 2.72, 13.46], [-3.34, 5.45, 15.48], [-3.34, 3.28, 15.55], [-1.67, 2.72, 16.46], [-1.67, 0.77, 16.55], [-1.67, 3.5, 18.23], [-1.67, 5.44, 18.33], [-3.34, 0.55, 19.24], [-3.34, 2.72, 19.31], [-3.34, 5.45, 21.33], [-3.34, 3.28, 21.4], [-1.67, 2.72, 22.3], [-1.67, 0.77, 22.4], [-1.76, 3.5, 24.1], [-1.73, -0.0, 24.21], [-3.34, 0.55, 25.3], [-3.35, 2.73, 25.33], [-3.31, 0.17, 27.68], [-3.35, 3.35, 27.9], [-1.37, 2.7, 28.19], [-1.36, 0.81, 28.28], [-8.35, 3.51, 6.58], [-8.36, 5.28, 6.95], [-0.0, 0.59, 7.53], [-10.02, 2.74, 7.53], [-0.0, 5.42, 9.68], [-0.0, 3.26, 9.69], [-8.35, 2.73, 10.59], [-8.36, 0.78, 10.7], [-8.35, 3.5, 12.38], [-8.35, 5.44, 12.48], [0.0, 0.55, 13.39], [0.0, 2.72, 13.46], [0.0, 5.45, 15.48], [0.0, 3.28, 15.55], [-8.35, 2.72, 16.46], [-8.35, 0.77, 16.55], [-8.35, 3.5, 18.23], [-8.35, 5.44, 18.33], [0.0, 0.55, 19.24], [0.0, 2.72, 19.31], [0.0, 5.45, 21.33], [0.0, 3.28, 21.4], [-8.35, 2.72, 22.3], [-8.35, 0.77, 22.4], [-8.35, 3.49, 24.03], [-8.34, 5.41, 24.13], [-10.01, 0.53, 24.97], [-0.02, 2.68, 25.0], [-9.97, 5.38, 26.99], [-10.0, 3.24, 27.02], [-8.4, 2.64, 28.05], [-8.39, 0.66, 28.29], [-2.83, 1.2, 47.02], [-0.32, 2.69, 47.02], [-1.02, 0.99, 47.21], [-8.54, 2.9, 47.21], [-0.44, 0.11, 45.69], [-2.94, 3.79, 45.69], [-8.59, 0.1, 45.66], [-1.07, 3.8, 45.66], [-2.94, 1.04, 44.06], [-0.44, 2.86, 44.06], [-0.99, 0.99, 44.08], [-8.51, 2.9, 44.08], [-0.44, 0.12, 42.5], [-2.94, 3.77, 42.5], [-8.58, 0.09, 42.5], [-1.06, 3.8, 42.5], [-2.95, 1.03, 40.93], [-0.44, 2.86, 40.93], [-1.0, 1.0, 40.93], [-8.52, 2.89, 40.93], [-0.43, 0.13, 39.35], [-2.94, 3.76, 39.35], [-8.57, 0.09, 39.35], [-1.06, 3.8, 39.35], [-2.95, 1.03, 37.77], [-0.44, 2.86, 37.77], [-1.0, 1.0, 37.77], [-8.52, 2.89, 37.77], [-0.43, 0.13, 36.2], [-2.94, 3.76, 36.2], [-8.57, 0.09, 36.2], [-1.06, 3.8, 36.2], [-2.93, 1.02, 34.64], [-0.44, 2.86, 34.61], [-0.98, 1.0, 34.62], [-8.51, 2.9, 34.63], [-0.42, 0.11, 33.04], [-2.94, 3.76, 33.06], [-8.56, 0.12, 32.99], [-1.06, 3.79, 33.03], [-2.91, 0.99, 31.54], [-0.42, 2.83, 31.44], [-0.96, 0.97, 31.48], [-8.51, 2.96, 31.51], [-0.64, 0.07, 29.86], [-2.99, 3.75, 30.0], [-8.7, 0.16, 29.72], [-1.14, 3.69, 29.87], [-7.84, 1.2, 47.02], [-5.33, 2.69, 47.02], [-6.03, 0.99, 47.21], [-3.53, 2.9, 47.21], [-5.45, 0.11, 45.69], [-7.96, 3.79, 45.69], [-3.58, 0.1, 45.66], [-6.08, 3.8, 45.66], [-7.95, 1.04, 44.06], [-5.45, 2.86, 44.06], [-6.01, 0.99, 44.08], [-3.5, 2.9, 44.08], [-5.45, 0.12, 42.5], [-7.95, 3.77, 42.5], [-3.57, 0.09, 42.5], [-6.08, 3.8, 42.5], [-7.96, 1.03, 40.93], [-5.45, 2.86, 40.93], [-6.01, 1.0, 40.93], [-3.5, 2.89, 40.93], [-5.44, 0.13, 39.35], [-7.95, 3.76, 39.35], [-3.56, 0.09, 39.35], [-6.07, 3.8, 39.35], [-7.96, 1.03, 37.77], [-5.45, 2.86, 37.77], [-6.01, 1.0, 37.77], [-3.5, 2.89, 37.77], [-5.44, 0.13, 36.2], [-7.95, 3.76, 36.2], [-3.56, 0.09, 36.2], [-6.07, 3.8, 36.2], [-7.95, 1.04, 34.6], [-5.44, 2.86, 34.63], [-6.01, 1.01, 34.62], [-3.49, 2.88, 34.63], [-5.45, 0.13, 33.04], [-7.94, 3.8, 33.08], [-3.58, 0.07, 33.1], [-6.07, 3.8, 33.05], [-7.98, 1.1, 31.37], [-5.45, 2.85, 31.48], [-6.04, 1.0, 31.44], [-3.52, 2.82, 31.52], [-5.3, 0.11, 29.95], [-7.9, 3.84, 29.98], [-3.5, 5.45, 30.09], [-5.98, 3.8, 29.87]], "largest_force_eV_per_A": 0.062}, "run_times": ["structure search with the learned potential PET-MAD and D3 (192 atoms): 456 s on 16 vCPUs (AMD EPYC).", "r²SCAN+rVV10 potentials and edges of a bulk crystal in our DFT code, 2 runs (8 atoms): 4 to 5 s each on 16 vCPUs (AMD EPYC).", "HSE06 band edges of a bulk crystal in our DFT code, 2 runs (8 atoms): 7 to 22 s each on 16 vCPUs (AMD EPYC).", "r²SCAN+rVV10 relaxation of a slab in our DFT code, 7 runs (96 to 192 atoms): 50 to 612 s each on 16 vCPUs (AMD EPYC, Intel Xeon).", "r²SCAN+rVV10 single point of a slab in our DFT code, 7 runs (96 to 192 atoms): 28 to 284 s each on 16 vCPUs (AMD EPYC, Intel Xeon)."]}